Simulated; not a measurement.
{"property": "nucleation of a metal on a surface: a small cluster, flat against heaped", "metal": "Ti", "atoms": 2, "substrate": "bare TiC(100)", "series": ["Ti clusters on bare TiC(100), by the number of atoms", "Clusters of 2 atoms on bare TiC(100), by the metal", "Clusters of 2 Ti atoms, by the substrate"], "slab": "The slab was cut from the bulk crystal, with 4 atomic layers. The lowest 2 are held at the bulk's places. Its cell has 104 atoms. ", "method": "Plane-wave PAW DFT, with a dipole correction, a 3×3 k-mesh and 0.15 eV of Gaussian smearing, from which the energies are extrapolated to none. r²SCAN+rVV10 (cutoff 450 eV) chose the structures. RPBE (420 eV) and PBEsol (420 eV) relaxed those again wherever they give a value, with no wider search. All are on r²SCAN+rVV10's lattice. In the DFT code each final energy had a search for lower electronic states with collinear spins, which doesn't try every magnetic order. There is no spin–orbit, zero-point or thermal term, and no vibrations were calculated. The free atom is in each method's lowest state, which needn't be the real atom's.", "search": "The learned potentials PET-MAD-S v1.6.0 and PET-OMat-S v1.0.0 (with D3) and a third one relaxed 350 random, grown and altered starts, and any that split or came within 4.3 Å of its periodic image was dropped. r²SCAN+rVV10 at 450 eV on a 2×2 k-mesh shifted off Γ began to relax 9 of their low structures, and went on with 2, of which 2 had the full settings. A potential also chose some of the relaxations' steps, but every structure here ends on DFT's own forces (at most 0.06 eV/Å, or 0.08 in the other relaxed methods).", "definitions": "A cluster is heaped if an atom sits on top of others, or stands over 1.2 Å above one and clearly further from the slab, so an upright one counts. Any other is called flat, and can be tilted, puckered or even three-dimensional. Either may be a saddle. One under which a bond of the slab has parted counts apart, as reacted. Reactions, alloying and defects weren't searched for. But for their difference, the energies are of the lower of flat and heaped, and a positive binding is a gain.", "known_errors": "This method missed our own marks against measurements. In r²SCAN+rVV10, dimers' binding on metals had a median error of 47% (0.09 eV; always guessing the measured median gives 34%), too strong in 6 of 14, with the right sign in 10 of 11 changes over 0.1 eV. Lone atoms' binding, nearly all on metals, had a median error of 26% (0.53 eV; always guessing the measured median gives 15%), too strong in 21 of 26, with the right sign in 48 of 62 changes over 0.1 eV. Whether the flat cluster of six is the lower gave the observed wetting in 50 of 59 pairs, and wrongly said 'wets' in 9 and 'does not wet' in 0, while guessing that metals alone are wetted gets 50. No nitride, silica or passivated face was among these. A search of twice the effort from another seed, on 25 random pairs of this sort, ended over 0.1 eV lower for 8 of 129 structures and as much higher for 1 (by at most 1.2 eV, or 11% of that one's binding against free atoms). It found 6 forms that the first hadn't, and missed 3. With a denser mesh (and a metal one layer thicker) or a wider sheet, the binding per atom of 12 clusters of four against free atoms moved by at most 0.09 eV (2%). Heaped less flat moved by at most 0.11 eV (10% of its mean size), but for one case whose new search missed the lowest heap, by 2.0 eV.", "energies_eV": {"binding per atom, against lone adatoms": {"r²SCAN+rVV10": 0.12, "RPBE": 0.26, "PBEsol": 0.27}, "binding of the last atom, against a lone adatom": {"r²SCAN+rVV10": 0.23, "RPBE": 0.51, "PBEsol": 0.54}, "energy per atom over the bulk metal": {"r²SCAN+rVV10": 0.97, "RPBE": 0.99, "PBEsol": 1.0}, "binding per atom, against free atoms": {"r²SCAN+rVV10": 3.9, "RPBE": 3.82, "PBEsol": 4.82}}, "agreement_on_the_sign": {"binding per atom, against lone adatoms": "all 3 methods agree"}, "forms_not_found": {"heaped": "The potentials' search gave no heaped structure, so DFT tried none."}, "structures_in_r²SCAN+rVV10": {"surface_cell_ang": [[11.02, 0.0], [0.0, 11.02]], "flat": {"shape": "a line", "raised_atoms": 0, "distances_between_neighbours_ang": [2.63], "each_atom's_nearest_in_the_slab_ang": ["C 2.05, C 2.22", "C 2.03, C 2.07"], "heights_over_the_clean_slab's_highest_atom_but_H_ang": [1.92, 1.87], "largest_move_of_a_slab_atom_but_H_ang": 0.72, "bader_charge_e": 1.82, "atoms'_Hirshfeld_moments_muB": [1.5, 0.0], "moment_of_the_cell_muB": 1.7, "work_function_eV": 3.26, "binding_within_the_cluster_lifted_off_and_frozen_eV": 1.38, "binding_of_that_frozen_cluster_to_the_slab_eV": 6.42, "distance_to_its_periodic_image_ang": 8.5, "atoms_from_its_middle_ang": ["Ti 1.26 0.36 0.02", "Ti -1.26 -0.36 -0.02"], "nearest_slab_atoms_ang": ["C 0.19 -1.15 -1.19", "C 1.89 1.25 -1.72", "C -2.28 0.39 -1.66", "Ti -1.97 -1.84 -2.02", "Ti -0.23 0.99 -2.06", "Ti 2.42 -0.95 -2.00"]}}, "lone_adatom": {"binding_against_the_free_atom_eV": {"r²SCAN+rVV10": 3.78, "RPBE": 3.57, "PBEsol": 4.55}, "in_r²SCAN+rVV10": {"each_atom's_nearest_in_the_slab_ang": ["C 2.07, C 2.07"], "heights_over_the_clean_slab's_highest_atom_but_H_ang": [1.73], "largest_move_of_a_slab_atom_but_H_ang": 0.27, "bader_charge_e": 1.08, "atoms'_Hirshfeld_moments_muB": [1.4], "moment_of_the_cell_muB": 1.8, "work_function_eV": 3.48}}, "free_atom's_unpaired_electrons": {"r²SCAN+rVV10": 4.0, "RPBE": 3.7, "PBEsol": 4.0}, "bulk_metal_cohesive_energy_eV": {"r²SCAN+rVV10": 4.87, "RPBE": 4.81, "PBEsol": 5.82}, "clean_slab_in_r²SCAN+rVV10": {"work_function_eV": 4.5}, "run_times": ["relaxations with a learned potential, and not DFT, 5 runs (105 to 106 atoms): 1 to 11 s each on one shared H100.", "search for a cluster's structures on the learned potential PET-MAD-S v1.6.0, 2 runs (105 to 106 atoms): 228 to 604 s each on 8 vCPUs (AMD EPYC).", "search for a cluster's structures on the learned potential PET-OMat-S v1.0.0, 2 runs (105 to 106 atoms): 178 to 244 s each on 8 vCPUs (AMD EPYC, Intel Xeon).", "r²SCAN+rVV10 points of a first look at a cluster, in the DFT code, 7 runs (105 to 106 atoms): 87 to 346 s each on 16 vCPUs (AMD EPYC, Intel Xeon, Intel Xeon 6975P-C).", "r²SCAN+rVV10 points of a first look at a cluster (first steps chosen on PET-MAD-S v1.6.0, corrected to them), in the DFT code, 5 runs (105 to 106 atoms): 92 to 334 s each on 16 vCPUs (AMD EPYC, AMD EPYC 9755, Intel Xeon).", "r²SCAN+rVV10 points of a first look at a cluster (first steps chosen on PET-OMat-S v1.0.0, corrected to them), in the DFT code, 4 runs (105 to 106 atoms): 221 to 383 s each on 16 vCPUs (AMD EPYC, Intel Xeon, Intel Xeon Platinum 8488C).", "r²SCAN+rVV10 points that relax a cluster, with the search for lower states (first steps chosen on PET-OMat-S v1.0.0, corrected to them), in the DFT code, 2 runs (106 atoms): 1,575 to 1,837 s each on 32 vCPUs (AMD EPYC, Intel Xeon).", "RPBE points that relax a cluster, with the search for lower states (first steps chosen on PET-OMat-S v1.0.0, corrected to them), in the DFT code (106 atoms): 355 s on 32 vCPUs (Intel Xeon).", "PBEsol points that relax a cluster, with the search for lower states (first steps chosen on PET-OMat-S v1.0.0, corrected to them), in the DFT code (106 atoms): 689 s on 32 vCPUs (Intel Xeon).", "r²SCAN+rVV10 single points of a cluster lifted off its slab, with the search for lower states, in the DFT code (2 atoms): 122 s on 8 vCPUs (AMD EPYC).", "r²SCAN+rVV10 relaxation of a clean slab (104 atoms): 403 s on 16 vCPUs (AMD EPYC).", "test of whether clusters break a slab's bonds, on the learned potential PET-MAD-S v1.6.0 (108 atoms): 92 s on 4 vCPUs (Intel Xeon).", "test of whether clusters break a slab's bonds, on the learned potential PET-OMat-S v1.0.0 (108 atoms): 77 s on 4 vCPUs (Intel Xeon).", "drawing of a cluster's random starts, 14 runs (105 to 110 atoms): 2 to 4 s each on 4 vCPUs (AMD EPYC, Intel Xeon).", "r²SCAN+rVV10 points that relax a cluster, with the search for lower states (first steps chosen on PET-MAD-S v1.6.0, corrected to them), in the DFT code (105 atoms): 439 s on 32 vCPUs (AMD EPYC 9755).", "RPBE relaxation of a clean slab, 2 runs (104 atoms): 24 to 392 s each on 16 vCPUs (AMD EPYC).", "RPBE points that relax a cluster, with the search for lower states (first steps chosen on PET-MAD-S v1.6.0, corrected to them), in the DFT code (105 atoms): 331 s on 32 vCPUs (Intel Xeon).", "PBEsol relaxation of a clean slab, 2 runs (104 atoms): 23 to 453 s each on 16 vCPUs (AMD EPYC).", "PBEsol points that relax a cluster, with the search for lower states (first steps chosen on PET-MAD-S v1.6.0, corrected to them), in the DFT code (105 atoms): 205 s on 32 vCPUs (AMD EPYC 9755).", "r²SCAN+rVV10 single point of a clean slab, with the search for lower states, in the DFT code (104 atoms): 398 s on 16 vCPUs (AMD EPYC).", "r²SCAN+rVV10 states of a free atom in the DFT code (1 atoms): 146 s on 8 vCPUs (AMD EPYC).", "r²SCAN+rVV10 relaxation of a bulk metal in the DFT code (2 atoms): 12 s on 8 vCPUs (AMD EPYC).", "RPBE single point of a clean slab, with the search for lower states, in the DFT code (104 atoms): 231 s on 16 vCPUs (AMD EPYC).", "RPBE states of a free atom in the DFT code (1 atoms): 65 s on 8 vCPUs (AMD EPYC).", "RPBE relaxation of a bulk metal in the DFT code (2 atoms): 9 s on 8 vCPUs (AMD EPYC).", "PBEsol single point of a clean slab, with the search for lower states, in the DFT code (104 atoms): 243 s on 16 vCPUs (AMD EPYC).", "PBEsol states of a free atom in the DFT code (1 atoms): 24 s on 8 vCPUs (AMD EPYC).", "PBEsol relaxation of a bulk metal in the DFT code (2 atoms): 9 s on 8 vCPUs (AMD EPYC)."]}